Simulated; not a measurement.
{"formula": "CuAl5Se8", "space_group": "P-42m", "property": "phonon spectrum", "method": {"name": "harmonic phonons by finite displacements in r²SCAN", "program": "The DFT code for the forces and phonopy 4.13 for the interpolation, with our own scripts for the force constants and sums", "known_error": "In our tests of r²SCAN on insulators without moments, the highest optical frequency at Γ, without any longitudinal shift, was typically 1.3% from the measured one (91 crystals) and the entropy at 298 K 1.2% (62), with nine in ten within about 6 and 4%, but one soft polar mode was 30% too low."}, "notes": ["The force constants are from frozen waves at 6 distinct wavevectors, on a superlattice that is at least 10 Å across.", "The LO–TO splitting is from Born charges and ε∞ found by perturbation theory with r²SCAN.", "The optical frequencies at Γ are without the shift of the longitudinal modes.", "The sums over the modes are given whether or not the crystal survives to each temperature, and leave out anharmonicity and thermal expansion.", "An instability between the calculated wavevectors could be missed, as could a weak one to a uniform strain.", "The Debye temperature is that of a Debye spectrum with the same mean frequency, and can lie far from the usual one, which rests on the sound waves.", "The dispersion's lines are in the reciprocal axes of the conventional cell, and run from Γ up to the wave that doubles the primitive cell. A point with * is interpolated, which is least sure for the lowest branches, and can make a real mode imaginary. At ζ = 0 the longitudinal modes have their shift for that direction.", "The remaining notes are on the crystal's structure and ground state.", "r²SCAN puts Cu's and Ag's filled d levels too high, so such a compound's gap is typically 0.6 to 1.1 eV too narrow, and can close."], "caution": "The crystal's structure or ground state is in some doubt; see the notes after the results.", "values": {"has_imaginary_modes": false, "highest_frequency_cm-1": 426, "optical_frequencies_at_gamma_cm-1": [60, 60, 76, 76, 76, 91, 99, 99, 104, 108, 108, 122, 125, 125, 132, 137, 154, 175, 175, 177, 189, 194, 206, 206, 271, 271, 305, 305, 327, 331, 343, 359, 359, 370, 370, 399, 399, 407, 425], "highest_longitudinal_frequency_at_gamma_cm-1": 426, "frequencies_at_zone_boundary_cm-1": {"Z": [36, 36, 43, 43, 52, 58, 78, 78, 86, 101, 101, 109, 109, 111, 115, 124, 124, 127, 149, 150, 175, 175, 184, 186, 197, 204, 205, 271, 271, 305, 305, 329, 329, 359, 359, 365, 374, 374, 395, 395, 425, 426], "M": [50, 50, 59, 63, 63, 68, 69, 74, 83, 86, 86, 87, 103, 103, 109, 122, 122, 143, 160, 160, 179, 188, 189, 189, 200, 206, 206, 277, 280, 297, 334, 346, 346, 358, 359, 361, 366, 366, 395, 395, 395, 405], "A": [50, 50, 62, 66, 69, 69, 70, 75, 82, 89, 89, 95, 95, 95, 106, 111, 124, 150, 160, 160, 175, 189, 194, 194, 199, 202, 202, 277, 280, 297, 335, 346, 346, 359, 359, 361, 366, 366, 393, 395, 395, 405], "R": [58, 58, 64, 70, 77, 81, 84, 84, 101, 104, 108, 110, 114, 118, 121, 130, 132, 137, 150, 158, 165, 168, 182, 184, 186, 186, 201, 287, 291, 297, 310, 327, 342, 344, 362, 365, 374, 375, 380, 391, 398, 401], "X": [62, 62, 63, 65, 76, 76, 82, 89, 95, 104, 107, 109, 119, 120, 121, 128, 131, 136, 152, 159, 168, 168, 180, 183, 187, 188, 200, 287, 290, 298, 310, 327, 342, 343, 362, 365, 374, 379, 380, 382, 392, 412]}, "dispersion_cm-1": {"(ζ, 0, 0)": {"ζ = 0": [0, 0, 0, 60, 61, 76, 76, 76, 91, 99, 100, 104, 108, 108, 122, 125, 125, 132, 137, 154, 175, 177, 177, 189, 194, 206, 206, 271, 286, 305, 308, 327, 331, 343, 359, 369, 370, 388, 399, 407, 412, 425], "ζ = 1/4*": [39, 44, 55, 64, 68, 72, 87, 88, 96, 99, 100, 102, 113, 115, 118, 121, 130, 133, 142, 158, 169, 175, 182, 188, 191, 195, 204, 277, 292, 300, 310, 328, 333, 336, 369, 371, 374, 388, 389, 391, 404, 412], "ζ = 1/2": [62, 62, 63, 65, 76, 76, 82, 89, 95, 104, 107, 109, 119, 120, 121, 128, 131, 136, 152, 159, 168, 168, 180, 183, 187, 188, 200, 287, 290, 298, 310, 327, 342, 343, 362, 365, 374, 379, 380, 382, 392, 412]}, "(ζ, ζ, 0)": {"ζ = 0": [0, 0, 0, 60, 61, 76, 76, 76, 91, 99, 100, 104, 108, 108, 122, 125, 125, 132, 137, 154, 175, 177, 177, 189, 194, 206, 206, 271, 286, 305, 308, 327, 331, 343, 359, 369, 370, 388, 399, 407, 412, 425], "ζ = 1/4*": [41, 58, 63, 64, 70, 73, 75, 89, 92, 95, 99, 100, 114, 116, 118, 119, 121, 137, 146, 167, 169, 173, 185, 189, 190, 196, 203, 275, 295, 297, 319, 335, 337, 339, 361, 370, 375, 383, 387, 391, 397, 408], "ζ = 1/2": [50, 50, 59, 63, 63, 68, 69, 74, 83, 86, 86, 87, 103, 103, 109, 122, 122, 143, 160, 160, 179, 188, 189, 189, 200, 206, 206, 277, 280, 297, 334, 346, 346, 358, 359, 361, 366, 366, 395, 395, 395, 405]}, "(0, 0, ζ)": {"ζ = 0": [0, 0, 0, 60, 60, 76, 76, 77, 91, 99, 99, 104, 108, 108, 122, 125, 125, 135, 137, 154, 175, 175, 177, 190, 194, 206, 206, 271, 271, 305, 305, 327, 331, 359, 359, 365, 370, 370, 399, 399, 425, 426], "ζ = 1/4*": [21, 21, 29, 54, 54, 73, 77, 77, 88, 100, 100, 106, 109, 109, 120, 125, 125, 130, 143, 153, 175, 175, 180, 189, 195, 205, 206, 271, 271, 305, 305, 328, 330, 359, 359, 365, 372, 372, 397, 397, 425, 426], "ζ = 1/2": [36, 36, 43, 43, 52, 58, 78, 78, 86, 101, 101, 109, 109, 111, 115, 124, 124, 127, 149, 150, 175, 175, 184, 186, 197, 204, 205, 271, 271, 305, 305, 329, 329, 359, 359, 365, 374, 374, 395, 395, 425, 426]}}, "density_of_states": {"bin_width_cm-1": 25, "percent_of_modes": [0, 2, 11, 13, 13, 6, 6, 11, 3, 0, 1, 6, 2, 7, 7, 9, 3]}, "mean_frequency_cm-1": 203, "mean_frequency_by_element_cm-1": {"Cu": 114, "Al": 306, "Se": 150}, "debye_temperature_of_the_mean_frequency_K": 390, "widest_gap_cm-1": 65, "branch_groups": [{"branches": 27, "range_cm-1": [0, 206], "kinetic_energy_percent": {"Se": 78, "Cu": 11, "Al": 10}}, {"branches": 15, "range_cm-1": [271, 426], "kinetic_energy_percent": {"Al": 81, "Se": 19}}], "zero_point_energy_meV_per_atom": 37.8, "vibrational_free_energy_meV_per_atom": {"50 K": 37, "100 K": 33, "200 K": 15, "298 K": -13, "600 K": -140, "1000 K": -368}, "vibrational_entropy_J_per_K_mol_atoms": {"50 K": 3.8, "100 K": 11.0, "200 K": 23.0, "298 K": 31.6, "600 K": 48.1, "1000 K": 60.7}, "isochoric_heat_capacity_J_per_K_mol_atoms": {"50 K": 7.1, "100 K": 13.9, "200 K": 20.3, "298 K": 22.6, "600 K": 24.3, "1000 K": 24.7}, "isochoric_specific_heat_at_298_K_J_per_g_K": 0.381, "mean_on_site_force_constant_N_per_m": {"Cu": 59, "Al": 167, "Se": 138}, "rms_displacement_along_one_axis_at_298_K_Å": {"Cu": 0.136, "Al": 0.098, "Se": 0.099}, "rms_displacement_along_one_axis_at_0_K_Å": {"Cu": 0.055, "Al": 0.053, "Se": 0.044}, "rms_displacement_by_axis_at_298_K_Å": {"Cu": {"c": 0.133, "perpendicular to c": 0.138}, "Al": {"c": 0.101, "perpendicular to c": 0.097}, "Se": {"c": 0.097, "perpendicular to c": 0.1}}}, "structure": {"cell": {"a": 5.46, "c": 11.188}, "sites": [["Cu", "1a", 0, 0, 0], ["Al", "1b", 0.5, 0.5, 0.5], ["Al", "4m", 0, 0.5, 0.2462], ["Se", "4n", 0.2391, 0.2391, 0.3827], ["Se", "4n", 0.2575, 0.2575, 0.8759]], "relaxed_in": "r²SCAN", "starting_structure": "a guess, made by putting other elements into another crystal's structure, and relaxing or resizing it with learned potentials"}, "ground_state": {"method": "r²SCAN", "program": "dft", "energy_above_hull_meV_per_atom": 8, "magnetic_order": "none"}, "notes_on_the_results": {"notes": ["The zone's boundary is listed only where a wave doubles the cell. The softest mode there has 77% of its kinetic energy on Se and 18% on Al, and moves the atoms mostly perpendicular to c.", "The remaining notes are on the crystal's structure and ground state.", "The crystal lies 8 meV per atom above another structure of this formula, one built by analogy with a form of CuIn₅Te₈, in space group C2."]}, "run_times": {"this_property": ["r²SCAN single point, 15 runs (14 atoms, 64 k-points): 31 to 66 s each on 4 vCPUs (Intel Xeon), summing to 14 min.", "r²SCAN single point, 43 runs (28 atoms, 32 k-points): 10 to 52 s each on 16 vCPUs, summing to 17 min.", "r²SCAN DFPT permittivity and Born charges with their ground state (14 atoms, 75 k-points, further k-points of its own for the field's response): 17 s on 16 vCPUs (AMD EPYC).", "phonopy, phonon spectrum and thermal properties from given force constants (14 atoms): 2 s on 4 vCPUs (AMD EPYC).", "phonopy, phonon density of states from given force constants (14 atoms): 1 s on 4 vCPUs (AMD EPYC).", "phonopy, phonon dispersion from given force constants (14 atoms): 2 s on 4 vCPUs (AMD EPYC).", "Together these used 5.7 vCPU-hours."]}}